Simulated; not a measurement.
{"material": "Pm-3m ThTe(100) on I4₁/amd TiO₂(112)", "family": "metals on semiconductors and insulators", "design": {"substrate": "TiO2 I4_1/amd", "film": "ThTe", "fit": 1}, "method": "One abrupt interface between two stoichiometric slabs in vacuum, at 0 K, with the film strained to the substrate. Each crystal was relaxed beforehand in r²SCAN+rVV10 in VASP. The learned potential PET-MAD ranked its faces and endings, and with D3 chose the arrangement, and but for a ferromagnet set the film's thinning and inner displacements and each slab's far face, which DFT holds as they are. r²SCAN+rVV10 in our DFT code (PAW, 480 eV, dipole correction) relaxed up to 6 Å on each side of the interface, and the same atoms of each slab alone, for up to three pairs of endings. The values are those of the pair with the highest work of separation less what its two cuts cost in the potential. Band edges are those of the unstrained bulk crystals in HSE06, plus any spin–orbit shift from r²SCAN in VASP, lined up by the atoms' potentials in each slab's middle, and followed to the interface along any field there.", "check_against_measurements": {"summary": "The barriers were compared with published measurements on 249 pairs, whatever face was measured and with a pair's two barriers related by its measured gap, and were 0.45 eV off for electrons and 0.53 for holes (root mean square), with the largest misses on wide gaps. Their differences between two substrates under one metal beat predicting none, though for electrons only narrowly without the gaps of over 5 eV, but those between two metals on one substrate didn't: they were 0.44 eV off against 0.38, though 70% of those measured at 0.2 eV or more had the right sign. The works were compared with those of 62 pairs, mostly from liquid drops on ceramics or glass and then raised by 28% (the median by which the solid metals' calculated surface energies exceed their liquids' measured surface tensions), and were 0.76 J/m² too high on average, most of all on nitrides, SiC and diamond, and their differences were worse than predicting none (1.04 against 0.54 J/m²). The dipole is unchecked. Where two metals' barriers were calculated to differ by 0.65 eV or more, the measured difference was typically a third of that, so a ranking of metals is the calculation's, and may not hold in real contacts. The 25 electron barriers that were calculated at 0.6 eV or less, with 1.5 eV or more for holes, were 0.5 eV too low on average. About a fifth of the library was added after this comparison: most of its magnets, ordered alloys and semimetals, every crystal of over 24 atoms, and those with Pr, Nd or a noble gas. Eleven electron barriers with those metals, seven of them Cr's, were then 0.77 eV off, or 0.43 without Cr on BN, which was 2.2 eV too low. Three more were stopped unfinished.", "properties": {"electron barrier": {"bar": "missed, with an error in a change of substrate of 0.63 eV, against a bar of 0.40 and 1.31 for predicting no change", "least_change_taken_as_resolved": "0.65 eV"}, "hole barrier": {"bar": "missed, with an error in a change of substrate of 0.80 eV, against a bar of 0.40 and 1.71 for predicting no change", "least_change_taken_as_resolved": "0.8 eV"}}, "failed": {"a barrier's change between two metals on one substrate": "an error of 0.44 eV, against a bar of 0.40 and 0.38 for predicting no change", "work of separation": "an error in a change of 1.04 J/m², against a bar of 0.45 and 0.54 for predicting no change"}}, "warnings": ["Nothing tests whether the two crystals would react, or whether this interface could be grown. Other faces, endings or oxygen contents can give very different values."], "caution": "Some of these results are doubtful; see the notes after them.", "substrate": {"formula": "TiO2", "space_group": "I4_1/amd", "lattice_lengths_A": [3.785, 3.785, 9.516], "face": "(112)", "cells_in_the_ending": 1, "outer_planes_before_relaxing": "O₂, Ti₂ at 1.0 Å, O₂ at 1.9 Å, O₂ at 2.3 Å", "hse06_gap_eV": 3.59, "spin_orbit_coupling_included": false, "bare_ionisation_energy_eV": 8.77, "bare_electron_affinity_eV": 5.18}, "film": {"formula": "ThTe", "space_group": "Pm-3m", "lattice_lengths_A": [3.852, 3.852, 3.852], "face": "(100)", "cells_in_the_ending": 1, "outer_planes_before_relaxing": "Th, Te at 1.9 Å", "bare_work_function_eV": 3.95}, "fit": "2 cells of ThTe(100) on 1 of TiO₂(112), with [01-1] along [1-10], in 29.2 Å² and 60 atoms; the film is strained by +0.2% and −1.7% in the plane and +0.9% along its normal", "values": {"electron_barrier_eV": 0.1, "hole_barrier_eV": 3.49, "work_of_separation_J_per_m2": 3.25, "shortest_distance_across_A": 2.22, "interface_dipole_eV": -1.33}, "standard_errors": {"electron_barrier_eV": 0.2, "hole_barrier_eV": 0.2}, "definitions": {"electron_barrier_eV": "The substrate's conduction edge less the Fermi level.", "hole_barrier_eV": "The Fermi level less the substrate's valence edge.", "work_of_separation_J_per_m2": "The energy to part the interface into two relaxed slabs, with the film still strained.", "shortest_distance_across_A": "The shortest distance between an atom of the substrate and one of the film.", "interface_dipole_eV": "How far joining raises the film's levels against the substrate's, from where a common vacuum level puts them.", "standard_errors": "Rough allowances for tied endings, a field in a slab or charge in r²SCAN's bands. They aren't statistical, and leave out the method's own error."}, "search": ["the learned potential PET-MAD, with D3's dispersion, relaxed 32 placings of 2 pairs of endings, and has a work of separation of 3.19 J/m² for this one", "TiO₂ ends, before relaxing and in one cell of its face, in O₂, Ti₂ at 1.0 Å, O₂ at 1.9 Å, O₂ at 2.3 Å", "ThTe ends, before relaxing and in one cell of its face, in Th, Te at 1.9 Å"], "other_endings": [], "bonding": "shortest distance across 2.22 Å (Th–O, the film's atom first); contacts within 1.17 times their covalent radii and 0.7 Å of both atoms' shortest: Th–O 20.5 per nm² at 2.22–2.40 Å", "structure": {"cell_A": [[5.353, 0.0, 0.0], [0.0, 5.459, 0.0], [0.0, 0.0, 43.2]], "symbols": "O O Ti Ti O O O O Ti Ti O O O O Ti Ti O O O O Ti Ti O O O O Ti Ti O O O O Ti Ti O O O O Ti Ti O O O O Ti Ti O O Te Th Te Th Te Th Te Th Te Th Te Th", "substrate_atoms": 48, "positions_from_the_learned_potential_A": [[4.09, 4.95, 6.91], [5.28, 2.22, 6.91], [4.23, 1.0, 7.9], [5.14, 3.73, 7.9], [0.07, 0.15, 8.89], [3.95, 2.88, 8.89], [1.33, 3.52, 9.15], [2.68, 0.79, 9.15], [1.42, 5.18, 10.18], [2.59, 2.45, 10.18], [2.69, 4.19, 11.15], [1.33, 1.46, 11.15], [3.99, 2.12, 11.53], [0.02, 4.85, 11.53], [4.01, 3.83, 12.49], [5.35, 1.1, 12.49], [5.35, 2.83, 13.46], [4.01, 0.1, 13.46], [1.34, 0.79, 13.85], [2.68, 3.52, 13.85], [1.34, 2.52, 14.82], [2.68, 5.25, 14.82], [2.68, 1.52, 15.8], [1.34, 4.25, 15.8], [4.01, 4.94, 16.18], [5.35, 2.21, 16.18], [4.01, 1.21, 17.16], [5.35, 3.94, 17.16], [5.35, 0.21, 18.13], [4.01, 2.94, 18.13], [1.34, 3.62, 18.52], [2.68, 0.9, 18.52], [1.34, 5.35, 19.49], [2.68, 2.62, 19.49], [2.67, 4.32, 20.53], [1.45, 1.56, 20.6], [4.01, 2.29, 20.88], [5.3, 5.02, 20.79], [4.03, 4.05, 21.86], [5.3, 1.34, 21.68], [0.09, 2.89, 22.86], [4.51, 0.21, 23.0], [2.11, 1.58, 25.12], [2.74, 3.95, 23.31], [1.3, 3.12, 24.25], [3.46, 0.07, 24.56], [4.7, 1.4, 25.45], [2.21, 4.34, 25.63], [3.49, 0.15, 36.29], [3.49, 2.88, 34.55], [3.49, 0.16, 32.49], [3.5, 2.88, 30.59], [3.48, 0.15, 28.65], [3.55, 2.86, 26.7], [0.81, 2.88, 36.29], [0.81, 0.15, 34.55], [0.82, 2.89, 32.49], [0.81, 0.16, 30.6], [0.83, 2.91, 28.62], [0.74, 0.2, 26.68]], "relaxed_positions_A": [[4.09, 4.95, 6.91], [5.28, 2.22, 6.91], [4.23, 1.0, 7.9], [5.14, 3.73, 7.9], [0.07, 0.15, 8.89], [3.95, 2.88, 8.89], [1.33, 3.52, 9.15], [2.68, 0.79, 9.15], [1.42, 5.18, 10.18], [2.59, 2.45, 10.18], [2.69, 4.19, 11.15], [1.33, 1.46, 11.15], [3.99, 2.12, 11.53], [0.02, 4.85, 11.53], [4.01, 3.83, 12.49], [5.35, 1.1, 12.49], [5.35, 2.83, 13.46], [4.01, 0.1, 13.46], [1.34, 0.79, 13.85], [2.68, 3.52, 13.85], [1.34, 2.52, 14.82], [2.68, 5.25, 14.82], [2.68, 1.52, 15.8], [1.34, 4.25, 15.8], [4.01, 4.94, 16.18], [5.35, 2.21, 16.18], [4.01, 1.21, 17.16], [5.35, 3.94, 17.16], [5.35, 0.21, 18.13], [4.01, 2.94, 18.13], [1.34, 3.62, 18.52], [2.68, 0.9, 18.52], [1.34, 5.35, 19.49], [2.68, 2.62, 19.49], [2.65, 4.34, 20.53], [1.4, 1.59, 20.55], [4.02, 2.31, 20.88], [5.34, 5.0, 20.87], [4.01, 4.03, 21.8], [5.33, 1.3, 21.75], [-0.04, 2.92, 22.9], [4.31, 0.23, 23.0], [1.85, 1.41, 25.34], [2.7, 3.85, 23.3], [1.33, 2.87, 24.06], [3.15, 0.02, 24.46], [4.37, 1.17, 25.6], [1.97, 4.17, 25.65], [3.22, -0.0, 36.37], [3.22, 2.72, 34.64], [3.23, 0.01, 32.58], [3.23, 2.73, 30.69], [3.22, -0.01, 28.79], [3.25, 2.69, 26.81], [0.55, 2.73, 36.37], [0.55, -0.0, 34.64], [0.55, 2.74, 32.58], [0.55, 0.01, 30.69], [0.55, 2.74, 28.74], [0.52, 0.03, 26.76]], "largest_force_eV_per_A": 0.037}, "notes_on_the_results": {"known_limit": "The crystals have begun to react or mix, which the values include, where atoms have lost at least half of their shortest bonds to their own crystal and are bonded to the other: 1 O of TiO₂ (from Ti to Th). Against measurements of liquid metals on crystals with a gap, this method's works of separation did worse than predicting no change. They are those of ideal, clean faces, and can be many times the measured ones, above all on diamond, SiC and nitrides. Our DFT code often warns that a k-mesh, which is shifted off Γ, lacks the crystal's symmetry. For 107 bulk crystals with that warning, the HSE06 gaps were within 0.1 eV of VASP's. Its effect on the slabs is untested.", "warnings": ["The Fermi level has reached r²SCAN's own conduction band, whose carriers hold it back, so the barriers are less sure. The edges are read just behind the relaxed atoms.", "The interface has rearranged, moving an atom of O in TiO₂ by 2.3 Å. The work includes that, and another search could end elsewhere."]}, "run_times": ["structure search with the learned potential PET-MAD and D3 (60 atoms): 142 s on 16 vCPUs (AMD EPYC).", "r²SCAN+rVV10 potentials and edges of a bulk crystal in our DFT code (6 atoms): 7 s on 16 vCPUs (Intel Xeon).", "HSE06 band edges of a bulk crystal in our DFT code (6 atoms): 8 s on 16 vCPUs (AMD EPYC).", "r²SCAN+rVV10 relaxation of a slab in our DFT code, 4 runs (12 to 60 atoms): 17 to 506 s each on 16 vCPUs (AMD EPYC).", "r²SCAN+rVV10 single point of a slab in our DFT code, 3 runs (12 to 60 atoms): 16 to 85 s each on 16 vCPUs (AMD EPYC, Intel Xeon)."]}